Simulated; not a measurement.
{"series": "The cleavage of diamond-cubic Si on (1 0 0), with guests on Si sites, 1 in 4 cells", "what_changes": "the guest", "about": "These values are gathered from the members' own records, and the series may have further members that aren't given here. A pair of members is compared in the methods that have both. The methods disagree on it if two put it in opposite orders, each by more than any stated margin, and it's otherwise too close to tell if one is within that margin. Signs are counted likewise. A percentage is null where the mean size is within the margin. Agreement between methods doesn't show that they're right.", "quantities": [{"quantity": "the change in the relaxed work of separation, in eV for each guest", "methods_and_checks": ["The work of separation is the energy to part the crystal at a cut, per unit area, and so is the sum of the two new faces' energies. The rigid one moves the two sides apart with no atom relaxed, and the traction is its slope with the opening. The relaxed work's change for each guest is the guest's energy on the new face less that in the crystal, which is the segregation energy in Rice and Wang's theory of embrittlement. A negative one weakens the crystal. The number of guests is fixed, as in a fast fracture, and every cell is neutral. r²SCAN relaxed a member in VASP 6.6.1 (a patched build), and any other functional is a single point on its structures, strained to its own lattice but for HSE06 and r²SCAN+rVV10. Values of this sort haven't been checked against measurements."], "members": [{"member": "P", "note": "From either of two starts, a single point for PBEsol's value kept under half the moments of the state that it repeats, so it may be another magnetic state's.", "r2SCAN": -1.46, "PBEsol": -1.01, "r2SCAN+rVV10": -1.41, "HSE06": -1.52}, {"member": "Ge", "note": "From either of two starts, a single point for PBEsol's value kept under half the moments of the state that it repeats, so it may be another magnetic state's.", "r2SCAN": -0.36, "PBEsol": -0.35, "r2SCAN+rVV10": -0.34, "HSE06": -0.37}, {"member": "As", "note": "From either of two starts, a single point for PBEsol's value kept under half the moments of the state that it repeats, so it may be another magnetic state's.", "r2SCAN": -1.68, "PBEsol": -1.23, "r2SCAN+rVV10": -1.63, "HSE06": -1.71}, {"member": "In", "note": "From either of two starts, a single point for PBEsol's value kept under half the moments of the state that it repeats, so it may be another magnetic state's.", "r2SCAN": -1.53, "PBEsol": -1.26, "r2SCAN+rVV10": -1.53, "HSE06": -1.72}, {"member": "Sb", "note": "From either of two starts, a single point for PBEsol's value kept under half the moments of the state that it repeats, so it may be another magnetic state's.", "r2SCAN": -2.08, "PBEsol": -1.56, "r2SCAN+rVV10": -2.03, "HSE06": -2.1}, {"member": "Bi", "note": "From either of two starts, a single point for PBEsol's value kept under half the moments of the state that it repeats, so it may be another magnetic state's.", "r2SCAN": -2.57, "PBEsol": -1.87, "r2SCAN+rVV10": -2.51, "HSE06": -2.56}], "agreement": {"margin": 0.03, "all methods": {"on_each_member's_sign": {"agree": 6, "disagree": 0}, "on_each_pair's_order": {"agree": 14, "disagree": 0, "too_close_to_tell": 1}}, "PBEsol against r2SCAN": {"on_each_member's_sign": {"agree": 6, "disagree": 0}, "on_each_pair's_order": {"agree": 14, "disagree": 0, "too_close_to_tell": 1}, "mean_difference": 0.4, "mean_absolute_difference_as_percent_of_the_mean_size": 24.8, "mean_absolute_difference_in_changes_between_members_as_percent_of_their_mean_size": 32.2}, "r2SCAN+rVV10 against r2SCAN": {"on_each_member's_sign": {"agree": 6, "disagree": 0}, "on_each_pair's_order": {"agree": 15, "disagree": 0}, "mean_difference": 0.0383, "mean_absolute_difference_as_percent_of_the_mean_size": 2.4, "mean_absolute_difference_in_changes_between_members_as_percent_of_their_mean_size": 3.0}, "HSE06 against r2SCAN": {"on_each_member's_sign": {"agree": 6, "disagree": 0}, "on_each_pair's_order": {"agree": 14, "disagree": 0, "too_close_to_tell": 1}, "mean_difference": -0.05, "mean_absolute_difference_as_percent_of_the_mean_size": 3.3, "mean_absolute_difference_in_changes_between_members_as_percent_of_their_mean_size": 8.9}}}, {"quantity": "the change in the peak of the rigid traction, in per cent", "methods_and_checks": ["The work of separation is the energy to part the crystal at a cut, per unit area, and so is the sum of the two new faces' energies. The rigid one moves the two sides apart with no atom relaxed, and the traction is its slope with the opening. The relaxed work's change for each guest is the guest's energy on the new face less that in the crystal, which is the segregation energy in Rice and Wang's theory of embrittlement. A negative one weakens the crystal. The number of guests is fixed, as in a fast fracture, and every cell is neutral. r²SCAN relaxed a member in VASP 6.6.1 (a patched build), and any other functional is a single point on its structures, strained to its own lattice but for HSE06 and r²SCAN+rVV10. Values of this sort haven't been checked against measurements."], "members": [{"member": "P", "note": "From either of two starts, a single point for PBEsol's value kept under half the moments of the state that it repeats, so it may be another magnetic state's.", "r2SCAN": -5.4, "PBEsol": -2.4, "r2SCAN+rVV10": -5.0}, {"member": "Ge", "note": "From either of two starts, a single point for PBEsol's value kept under half the moments of the state that it repeats, so it may be another magnetic state's.", "r2SCAN": -3.1, "PBEsol": -3.0, "r2SCAN+rVV10": -2.9}, {"member": "As", "note": "From either of two starts, a single point for PBEsol's value kept under half the moments of the state that it repeats, so it may be another magnetic state's.", "r2SCAN": -6.8, "PBEsol": -5.0, "r2SCAN+rVV10": -6.4}, {"member": "In", "note": "From either of two starts, a single point for PBEsol's value kept under half the moments of the state that it repeats, so it may be another magnetic state's.", "r2SCAN": -15.6, "PBEsol": -11.3, "r2SCAN+rVV10": -14.9}, {"member": "Sb", "note": "From either of two starts, a single point for PBEsol's value kept under half the moments of the state that it repeats, so it may be another magnetic state's.", "r2SCAN": -6.6, "PBEsol": -8.2, "r2SCAN+rVV10": -6.2}, {"member": "Bi", "note": "From either of two starts, a single point for PBEsol's value kept under half the moments of the state that it repeats, so it may be another magnetic state's.", "r2SCAN": -13.5, "PBEsol": -13.9, "r2SCAN+rVV10": -13.2}], "agreement": {"margin": 1.0, "all methods": {"on_each_member's_sign": {"agree": 6, "disagree": 0}, "on_each_pair's_order": {"agree": 12, "disagree": 1, "too_close_to_tell": 2}}, "PBEsol against r2SCAN": {"on_each_member's_sign": {"agree": 6, "disagree": 0}, "on_each_pair's_order": {"agree": 12, "disagree": 1, "too_close_to_tell": 2}, "mean_difference": 1.2, "mean_absolute_difference_as_percent_of_the_mean_size": 22.0, "mean_absolute_difference_in_changes_between_members_as_percent_of_their_mean_size": 47.6}, "r2SCAN+rVV10 against r2SCAN": {"on_each_member's_sign": {"agree": 6, "disagree": 0}, "on_each_pair's_order": {"agree": 14, "disagree": 0, "too_close_to_tell": 1}, "mean_difference": 0.4, "mean_absolute_difference_as_percent_of_the_mean_size": 4.7, "mean_absolute_difference_in_changes_between_members_as_percent_of_their_mean_size": 3.2}}}]}